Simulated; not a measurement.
{"series": "The (111) films of Mo3Si (A15) with both faces ending in Si", "what_changes": "the thickness", "about": "These values are gathered from the members' own records, and the series may have further members that aren't given here. A pair of members is compared in the methods that have both. The methods disagree on it if two put it in opposite orders, each by more than any stated margin, and it's otherwise too close to tell if one is within that margin. Signs are counted likewise. A percentage is null where the mean size is within the margin. Agreement between methods doesn't show that they're right.", "quantities": [{"quantity": "the ballistic conductance per area along [10-1], in 1/(fΩ m²)", "methods_and_checks": ["Plane-wave DFT in VASP, for perfect, free-standing cuts through the crystal, relaxed in r²SCAN in their shortest repeat, and scaled to each other method's lattice. PBEsol+SOC has spin–orbit coupling. Sizes are nominal. The ballistic conductance counts the open channels at 300 K, and isn't a resistivity. It hasn't been checked against measurements."], "members": [{"member": "0.46 nm, of Mo9Si4", "r²SCAN": 0.294, "PBEsol": 0.311, "RPBE": 0.302, "PBEsol+SOC": 0.293}, {"member": "0.74 nm, of Mo15Si6", "r²SCAN": 0.337, "PBEsol": 0.341, "RPBE": 0.334, "PBEsol+SOC": 0.323}], "agreement": {"margin": 0.02, "all methods": {"on_each_member's_sign": {"agree": 2, "disagree": 0}, "on_each_pair's_order": {"agree": 1, "disagree": 0}}, "PBEsol against r²SCAN": {"on_each_member's_sign": {"agree": 2, "disagree": 0}, "on_each_pair's_order": {"agree": 1, "disagree": 0}, "mean_difference": 0.0105, "mean_absolute_difference_as_percent_of_the_mean_size": 3.3, "mean_absolute_difference_in_changes_between_members_as_percent_of_their_mean_size": 30.2}, "RPBE against r²SCAN": {"on_each_member's_sign": {"agree": 2, "disagree": 0}, "on_each_pair's_order": {"agree": 1, "disagree": 0}, "mean_difference": 0.0025, "mean_absolute_difference_as_percent_of_the_mean_size": 1.7, "mean_absolute_difference_in_changes_between_members_as_percent_of_their_mean_size": 25.6}, "PBEsol+SOC against r²SCAN": {"on_each_member's_sign": {"agree": 2, "disagree": 0}, "on_each_pair's_order": {"agree": 1, "disagree": 0}, "mean_difference": -0.0075, "mean_absolute_difference_as_percent_of_the_mean_size": 2.4, "mean_absolute_difference_in_changes_between_members_as_percent_of_their_mean_size": 30.2}}}, {"quantity": "the ballistic conductance per area along [1-21], in 1/(fΩ m²)", "methods_and_checks": ["Plane-wave DFT in VASP, for perfect, free-standing cuts through the crystal, relaxed in r²SCAN in their shortest repeat, and scaled to each other method's lattice. PBEsol+SOC has spin–orbit coupling. Sizes are nominal. The ballistic conductance counts the open channels at 300 K, and isn't a resistivity. It hasn't been checked against measurements."], "members": [{"member": "0.46 nm, of Mo9Si4", "r²SCAN": 0.302, "PBEsol": 0.324, "RPBE": 0.315, "PBEsol+SOC": 0.305}, {"member": "0.74 nm, of Mo15Si6", "r²SCAN": 0.342, "PBEsol": 0.342, "RPBE": 0.336, "PBEsol+SOC": 0.322}], "agreement": {"margin": 0.02, "all methods": {"on_each_member's_sign": {"agree": 2, "disagree": 0}, "on_each_pair's_order": {"agree": 0, "disagree": 0, "too_close_to_tell": 1}}, "PBEsol against r²SCAN": {"on_each_member's_sign": {"agree": 2, "disagree": 0}, "on_each_pair's_order": {"agree": 0, "disagree": 0, "too_close_to_tell": 1}, "mean_difference": 0.011, "mean_absolute_difference_as_percent_of_the_mean_size": 3.4, "mean_absolute_difference_in_changes_between_members_as_percent_of_their_mean_size": 55.0}, "RPBE against r²SCAN": {"on_each_member's_sign": {"agree": 2, "disagree": 0}, "on_each_pair's_order": {"agree": 1, "disagree": 0}, "mean_difference": 0.0035, "mean_absolute_difference_as_percent_of_the_mean_size": 3.0, "mean_absolute_difference_in_changes_between_members_as_percent_of_their_mean_size": 47.5}, "PBEsol+SOC against r²SCAN": {"on_each_member's_sign": {"agree": 2, "disagree": 0}, "on_each_pair's_order": {"agree": 0, "disagree": 0, "too_close_to_tell": 1}, "mean_difference": -0.0085, "mean_absolute_difference_as_percent_of_the_mean_size": 3.6, "mean_absolute_difference_in_changes_between_members_as_percent_of_their_mean_size": 57.5}}}, {"quantity": "the excess energy over the bulk and any surplus element, for the nominal surface, as a mean of both faces, in J/m²", "methods_and_checks": ["Plane-wave DFT in VASP, for perfect, free-standing cuts through the crystal, relaxed in r²SCAN in their shortest repeat, and scaled to each other method's lattice. PBEsol+SOC has spin–orbit coupling. Sizes are nominal. The ballistic conductance counts the open channels at 300 K, and isn't a resistivity. It hasn't been checked against measurements."], "members": [{"member": "0.46 nm, of Mo9Si4", "r²SCAN": 2.73, "PBEsol": 2.88, "RPBE": 2.37}, {"member": "0.74 nm, of Mo15Si6", "r²SCAN": 2.69, "PBEsol": 2.84, "RPBE": 2.33}], "agreement": {"margin": 0.03, "all methods": {"on_each_member's_sign": {"agree": 2, "disagree": 0}, "on_each_pair's_order": {"agree": 1, "disagree": 0}}, "PBEsol against r²SCAN": {"on_each_member's_sign": {"agree": 2, "disagree": 0}, "on_each_pair's_order": {"agree": 1, "disagree": 0}, "mean_difference": 0.15, "mean_absolute_difference_as_percent_of_the_mean_size": 5.5, "mean_absolute_difference_in_changes_between_members_as_percent_of_their_mean_size": 0.0}, "RPBE against r²SCAN": {"on_each_member's_sign": {"agree": 2, "disagree": 0}, "on_each_pair's_order": {"agree": 1, "disagree": 0}, "mean_difference": -0.36, "mean_absolute_difference_as_percent_of_the_mean_size": 13.3, "mean_absolute_difference_in_changes_between_members_as_percent_of_their_mean_size": 0.0}}}]}